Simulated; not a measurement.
{"series": "Paramagnetic pairs with Li on a site of Ga in β-Ga₂O₃, at the charge +2", "what_changes": "its partner (a small v is a vacancy)", "about": "These values are gathered from the members' own records, and the series may have further members that aren't given here. A pair of members is compared in the methods that have both. The methods disagree on it if two put it in opposite orders, each by more than any stated margin, and it's otherwise too close to tell if one is within that margin. Signs are counted likewise. A percentage is null where the mean size is within the margin. Agreement between methods doesn't show that they're right.", "quantities": [{"quantity": "the principal hyperfine coupling of ⁶⁹Ga, for the shell and along the axis where it's largest in HSE06, in MHz", "methods_and_checks": ["These are calculated by DFT in VASP, in HSE06, a dielectric-dependent PBE0, r²SCAN and PBEsol, all at HSE06's static structure, with no spin–orbit coupling. Even in the hybrids, a small isotropic part can be off by tens of per cent or more for that reason, as each record's tests on radicals show. Each cell has one k-point. For the same spin density a coupling goes as 1/S. Against measured couplings, HSE06's median error in size was 7% for nuclei other than transition-metal guests' own, which passed our check, and 39% for those, which missed it: d³ and d⁵ ions were too small, and the d⁷ and d⁸ ions of Co, Ni and Cu too large."], "members": [{"member": "F_O, S = 3/2", "note": "on site 1 of Ga's 2 kinds (4 O at a mean 1.84 Å in the crystal) and site 2 of O's 3 kinds (4 Ga at a mean 2.01 Å in the crystal); another state is close", "HSE06": -26.4, "DD-PBE0": -26.3, "r²SCAN": -27.1, "PBEsol": -24.6}, {"member": "N_O, S = 1/2", "note": "on site 1 of Ga's 2 kinds (4 O at a mean 1.84 Å in the crystal) and site 3 of O's 3 kinds (3 Ga at a mean 1.87 Å in the crystal)", "HSE06": 43.3, "DD-PBE0": 42.0, "r²SCAN": 57.4, "PBEsol": 82.2}, {"member": "Ti_Ga, S = 3/2", "note": "on site 1 of Ga's 2 kinds (4 O at a mean 1.84 Å in the crystal) and site 2 of Ga's 2 kinds (6 O at a mean 2.00 Å in the crystal); another state is close", "HSE06": -26.5, "DD-PBE0": -26.4, "r²SCAN": -27.3, "PBEsol": -24.6}, {"member": "v_O, S = 1", "note": "on site 1 of Ga's 2 kinds (4 O at a mean 1.84 Å in the crystal) and site 1 of O's 3 kinds (3 Ga at a mean 1.91 Å in the crystal)", "HSE06": -37.5, "DD-PBE0": -37.4, "r²SCAN": -38.2, "PBEsol": -33.8}], "agreement": {"margin": 1.0, "all methods": {"on_each_member's_sign": {"agree": 4, "disagree": 0}, "on_each_pair's_order": {"agree": 5, "disagree": 0, "too_close_to_tell": 1}}, "DD-PBE0 against HSE06": {"on_each_member's_sign": {"agree": 4, "disagree": 0}, "on_each_pair's_order": {"agree": 5, "disagree": 0, "too_close_to_tell": 1}, "mean_difference": -0.25, "mean_absolute_difference_as_percent_of_the_mean_size": 1.2, "mean_absolute_difference_in_changes_between_members_as_percent_of_their_mean_size": 1.7}, "r²SCAN against HSE06": {"on_each_member's_sign": {"agree": 4, "disagree": 0}, "on_each_pair's_order": {"agree": 5, "disagree": 0, "too_close_to_tell": 1}, "mean_difference": 2.97, "mean_absolute_difference_as_percent_of_the_mean_size": 12.2, "mean_absolute_difference_in_changes_between_members_as_percent_of_their_mean_size": 18.4}, "PBEsol against HSE06": {"on_each_member's_sign": {"agree": 4, "disagree": 0}, "on_each_pair's_order": {"agree": 5, "disagree": 0, "too_close_to_tell": 1}, "mean_difference": 11.6, "mean_absolute_difference_as_percent_of_the_mean_size": 34.6, "mean_absolute_difference_in_changes_between_members_as_percent_of_their_mean_size": 46.6}}}, {"quantity": "the principal hyperfine coupling of ¹⁷O, for the shell and along the axis where it's largest in HSE06, in MHz", "methods_and_checks": ["These are calculated by DFT in VASP, in HSE06, a dielectric-dependent PBE0, r²SCAN and PBEsol, all at HSE06's static structure, with no spin–orbit coupling. Even in the hybrids, a small isotropic part can be off by tens of per cent or more for that reason, as each record's tests on radicals show. Each cell has one k-point. For the same spin density a coupling goes as 1/S. Against measured couplings, HSE06's median error in size was 7% for nuclei other than transition-metal guests' own, which passed our check, and 39% for those, which missed it: d³ and d⁵ ions were too small, and the d⁷ and d⁸ ions of Co, Ni and Cu too large."], "members": [{"member": "F_O, S = 3/2", "note": "on site 1 of Ga's 2 kinds (4 O at a mean 1.84 Å in the crystal) and site 2 of O's 3 kinds (4 Ga at a mean 2.01 Å in the crystal); another state is close", "HSE06": -106.0, "DD-PBE0": -107.0, "r²SCAN": -118.0, "PBEsol": -75.2}, {"member": "N_O, S = 1/2", "note": "on site 1 of Ga's 2 kinds (4 O at a mean 1.84 Å in the crystal) and site 3 of O's 3 kinds (3 Ga at a mean 1.87 Å in the crystal)", "HSE06": -92.3, "DD-PBE0": -92.6, "r²SCAN": -101.0, "PBEsol": -81.6}, {"member": "Ti_Ga, S = 3/2", "note": "on site 1 of Ga's 2 kinds (4 O at a mean 1.84 Å in the crystal) and site 2 of Ga's 2 kinds (6 O at a mean 2.00 Å in the crystal); another state is close", "HSE06": -106.0, "DD-PBE0": -107.0, "r²SCAN": -120.0, "PBEsol": -77.5}, {"member": "v_O, S = 1", "note": "on site 1 of Ga's 2 kinds (4 O at a mean 1.84 Å in the crystal) and site 1 of O's 3 kinds (3 Ga at a mean 1.91 Å in the crystal)", "HSE06": -152.0, "DD-PBE0": -154.0, "r²SCAN": -161.0, "PBEsol": -107.0}], "agreement": {"margin": 1.0, "all methods": {"on_each_member's_sign": {"agree": 4, "disagree": 0}, "on_each_pair's_order": {"agree": 3, "disagree": 2, "too_close_to_tell": 1}}, "DD-PBE0 against HSE06": {"on_each_member's_sign": {"agree": 4, "disagree": 0}, "on_each_pair's_order": {"agree": 5, "disagree": 0, "too_close_to_tell": 1}, "mean_difference": -1.07, "mean_absolute_difference_as_percent_of_the_mean_size": 0.9, "mean_absolute_difference_in_changes_between_members_as_percent_of_their_mean_size": 2.8}, "r²SCAN against HSE06": {"on_each_member's_sign": {"agree": 4, "disagree": 0}, "on_each_pair's_order": {"agree": 5, "disagree": 0, "too_close_to_tell": 1}, "mean_difference": -10.9, "mean_absolute_difference_as_percent_of_the_mean_size": 9.6, "mean_absolute_difference_in_changes_between_members_as_percent_of_their_mean_size": 10.6}, "PBEsol against HSE06": {"on_each_member's_sign": {"agree": 4, "disagree": 0}, "on_each_pair's_order": {"agree": 3, "disagree": 2, "too_close_to_tell": 1}, "mean_difference": 28.8, "mean_absolute_difference_as_percent_of_the_mean_size": 25.2, "mean_absolute_difference_in_changes_between_members_as_percent_of_their_mean_size": 58.7}}}]}